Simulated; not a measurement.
{"reaction": "Co(EtCp)2 + H → Co(cyclo[C(CH2CH2)CHCHCHCH])(EtCp) + H2", "what": "Abstraction in the gas: H takes H from C.", "abbreviations": {"EtCp": "ethylcyclopentadienyl, C7H9"}, "about": "One reaction of two uncharged molecules in the gas. The first is a precursor for atomic layer or chemical vapour deposition, a fragment of one or the product of its earlier exchanges, and the other a co-reactant, etchant, by-product or radical that it may meet. Such reactions run where doses overlap, and are only analogues of those on a surface. The reaction was listed by rule, so the same pair may react faster in another way, and its molecules may never have been made. Each is taken as a monomer, though some, such as BH3 and many of Al's, dimerise. Formulas show which atoms are joined, and no multiple bonds.", "method": {"program": "PySCF 2.15.1, in Gaussian basis sets with density fitting. Elements beyond Kr have scalar-relativistic core potentials, and lighter ones no relativity.", "search": "The learned potential OrbMol-v2 searched each molecule's shapes, conformers and spins. It sought the path from random guesses with the bonds half made, and by drawing the free molecules together, and followed each saddle down on both sides. Isomers of one complex are taken to interconvert freely.", "structures": "The lowest few forms of each molecule and the lowest path's saddles were relaxed in ωB97X-D3(BJ), in def2-TZVP with def2-SVP on C and H. So were that path's intermediates, and the reactants' complex and the deepest one where the potential binds them by over 34 kJ/mol, in one whole spin. That functional also gave the harmonic vibrations (by finite differences), the dipoles, the Mayer bond orders and the Hirshfeld charges, whose free atoms are spherical, spin-restricted Hartree–Fock ones.", "energies": "Single points on those structures in def2-TZVPD, with no counterpoise correction. ωB97M-V is the main method, and each molecule has the spin that is lowest in it. Open shells are unrestricted, and so is a singlet saddle, pair's complex or molecule with a partly filled d shell, where ωB97X-D3(BJ) finds that lower. Those states were tested for stability only in that functional, from which the others start. The d⁰ molecules of Cr, Ru and Os were tested too, unless a doubt says otherwise, but are taken as open shells only where all four functionals prefer that by 8 kJ/mol or more, since exact exchange favours it. Other singlet molecules are restricted and untested. r²SCAN has no exact exchange, and usually puts barriers too low. Spin–orbit coupling is left out, but for the levels of free O, OH and halogen atoms, which are from separate first-order PBE0 runs in our DFT code.", "thermal_terms": "Ideal gases at 1 bar, of rigid rotors with unscaled harmonic vibrations, each in one conformer. The entropy of modes under about 100 cm⁻¹ is damped by Grimme's formula. All the methods share these terms.", "rates": "Transition-state theory from the free reactants over each saddle, with Eckart's tunnelling. That is in series with their meeting, as hard spheres 5 Å across, and with the products' parting, by detailed balance with such a meeting (or for a single product, with its falling apart at kT/h). They're forward rates, in the limit of high pressure, with any complex in a steady state. An error of 10 kJ/mol changes one eightfold at 300 °C. The shared entropies' error can be tenfold too, and isn't in the spread."}, "known_errors": ["Against measurements on small molecules, ωB97M-V missed three of our five marks. Its reaction enthalpies are off by 7 kJ/mol on average (8%) in 27 cases with no transition metal, which passed, and by 20 (24%) in 14 with one, which missed. Its 16 rates of abstraction are off threefold on average, which passed. Its 12 other rates are off twentyfold, and their changes between like cases by 106%, which missed. The worst are its only two of transition metals: Ti(NMe2)4 with NH3 is ten million times too slow, for no known reason, and Fe(CO)4 with H2, which changes spin, 20,000 times too fast. Its 20 activation energies are off by 7 kJ/mol (42%), which missed. In that order CCSD(T), which lacks that Ti case, is off by 6%, 16%, elevenfold, eightfold and 21%. Four more cases have no calculated rate. Nearly all the rates are of silanes and germanes, and none is of Mo, W, Ru, Rh or Ir, nor of an exchange between centres, a silylation, an addition to an oxo or a transfer of O.", "In 47 random cases with a rate, most of them small, a separate search from other random starts gave one over ten times higher in 1 (2%), by 300,000 times, and over ten times lower in 2.", "DFT refines only the potential's lowest saddle for a stage, unless that fails. "], "molecules": {"Co(EtCp)2": {"spin": "doublet", "other_spins_over_it_kJ_mol": {"quartet": {"ωB97M-V": 13.8, "PW6B95-D3(BJ)": 22.4, "PBE0-D3(BJ)": 17.1, "r²SCAN-D4": 60.4}}, "reacting_bonds": ["C–H 1.10 Å, order 0.97"], "charges_e": ["Co +0.11", "C -0.12"], "dipole_D": 0.55, "symmetry_number": 2}, "H": {"spin": "doublet", "dipole_D": 0.0, "symmetry_number": 1}, "Co(cyclo[C(CH2CH2)CHCHCHCH])(EtCp)": {"spin": "triplet", "other_spins_over_it_kJ_mol": {"singlet": {"ωB97M-V": 8.6, "PW6B95-D3(BJ)": 11.5, "PBE0-D3(BJ)": 16.5, "r²SCAN-D4": -1.0}}, "charges_e": ["Co +0.11"], "dipole_D": 0.53, "symmetry_number": 1}, "H2": {"spin": "singlet", "reacting_bonds": ["H–H 0.76 Å, order 1.00"], "dipole_D": 0.0, "symmetry_number": 2}}, "reaction_enthalpy_at_298_K_kJ_mol": {"ωB97M-V": -9.4, "PW6B95-D3(BJ)": -12.1, "PBE0-D3(BJ)": -8.0, "r²SCAN-D4": -28.2, "range": "20.2 kJ/mol, 140% of their mean size", "signs": "agree"}, "of_which_zero_point_kJ_mol": -13.8, "reaction_entropy_at_298_K_J_mol_K": 29.0, "ωB97M-V_reaction_free_energy_at_1_bar_kJ_mol": {"100 °C": -20.4, "200 °C": -23.6, "300 °C": -27.1, "400 °C": -30.6}, "paths": [{"whole_spin": "triplet", "tries": 176, "path": "The lowest found. A lower one may exist.", "stages": [{"saddle_between": "the reactants' complex and the products' complex, by descents on the potential, whose saddle is like this one", "imaginary_mode_cm-1": "1357i", "enthalpy_over_the_free_reactants_at_298_K_kJ_mol": {"ωB97M-V": 39.4, "PW6B95-D3(BJ)": 31.2, "PBE0-D3(BJ)": 27.1, "r²SCAN-D4": 10.1, "range": "29.3 kJ/mol, 109% of their mean size", "signs": "agree"}, "of_which_zero_point_kJ_mol": -7.0, "entropy_at_298_K_J_mol_K": -89.8, "parting": ["C–H 1.40 Å, order 0.44"], "forming": ["H–H 0.92 Å, order 0.56"], "charge_on_the_first_reactants_atoms_e": 0.04, "spin_on_them": 1.61, "structure_Å": "Co 0.00 0.00 0.00; C 1.22 -1.12 -3.44; H 1.64 -0.21 -2.98; H 2.00 -1.59 -4.05; H 0.41 -0.80 -4.12; C 0.69 -2.08 -2.38; H 1.53 -2.47 -1.78; H 0.24 -2.96 -2.87; C -0.33 -1.47 -1.45; C -1.20 -0.38 -1.73; H -1.19 0.24 -2.62; C -1.99 -0.16 -0.57; H -2.73 0.63 -0.44; C -1.71 -1.20 0.38; H -2.16 -1.31 1.37; C -0.69 -2.01 -0.16; H -0.22 -2.87 0.33; C 3.16 -1.95 0.63; H 4.14 -2.72 0.00; H 2.26 -2.56 0.48; H 3.50 -1.96 1.68; C 3.16 -0.61 -0.06; H 3.11 -0.75 -1.15; H 4.12 -0.09 0.14; C 2.03 0.29 0.37; C 1.55 1.42 -0.38; H 1.88 1.71 -1.38; C 0.51 2.02 0.36; H -0.10 2.87 0.05; C 0.37 1.29 1.59; H -0.35 1.51 2.38; C 1.36 0.28 1.63; H 1.51 -0.45 2.43; H 4.79 -3.18 -0.47"}]}], "rates": {"°C": [100, 200, 300, 400], "log10_rate_constant_cm3_per_molecule_and_s": {"ωB97M-V": [-16.1, -15.0, -14.2, -13.6], "PW6B95-D3(BJ)": [-14.9, -14.1, -13.4, -13.0], "PBE0-D3(BJ)": [-14.4, -13.6, -13.1, -12.7], "r²SCAN-D4": [-12.1, -11.8, -11.6, -11.4], "range": [4.0, 3.2, 2.6, 2.2]}, "ωB97M-V_log10_chance_per_collision": [-7.4, -6.4, -5.6, -5.1], "ωB97M-V_limited_at_300_°C_by": "a saddle", "ωB97M-V_tunnelling_factor_at_the_highest_saddle": [3.7, 2.2, 1.7, 1.5]}, "doubts": ["Some of these results are doubtful; see the notes after them."], "notes_on_the_results": {"doubts": ["In ωB97X-D3(BJ) Co(cyclo[C(CH2CH2)CHCHCHCH])(EtCp) has a singlet form at least 39 kJ/mol lower, in which a new C–C bond has formed, so it may not last."]}, "run_times": ["search over shapes, conformers and spins, with the learned potential OrbMol-v2, 2 runs (32 to 33 atoms): 373 to 531 s each on 16 vCPUs (AMD EPYC, Intel Xeon).", "ωB97X-D3(BJ) relaxations and vibrations, and single points in four functionals, in PySCF, 2 runs (32 to 33 atoms): 17,085 to 18,041 s each on 16 vCPUs (AMD EPYC).", "ωB97X-D3(BJ) relaxations and vibrations, and single points in four functionals, in PySCF, 2 runs (1 to 2 atoms): 3 to 8 s each on 4 vCPUs (AMD EPYC).", "search over shapes, conformers and spins, with the learned potential OrbMol-v2 (2 atoms): 12 s on 4 vCPUs (Intel Xeon).", "search for a reaction's path, with the learned potential OrbMol-v2, 2 runs (34 atoms): 1,131 to 1,770 s each on 16 vCPUs (AMD EPYC, Intel Xeon).", "ωB97X-D3(BJ) saddle search and vibrations, and single points in four functionals, in PySCF (34 atoms): 8,774 s on 16 vCPUs (AMD EPYC)."]}